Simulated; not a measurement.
{"film": "amorphous InGaZnO₄ (cooled at 3 K/ps)", "defect": "an oxygen vacancy", "series": "Oxygen vacancies in amorphous InGaZnO₄ (cooled at 3 K/ps), from site to site", "method": "Plane-wave PAW DFT in our DFT code, at the one k-point (¼, ¼, ¼) and at the film's own fixed lattice. r²SCAN found the structures, with the middle of a smooth cutoff at 330 eV in the searches and then at 540 eV. HSE06, DD-PBE0 and HISS are single points at those structures, at 510 eV. DD-PBE0 has 1/ε∞ = 0.275 of exact exchange, by the film's calculated ε∞, and HISS is a double range-separated hybrid. An even number of electrons was relaxed without spin, and then tested for a lower magnetic state in r²SCAN, but in the hybrids only at saddles with a narrow gap. \"HSE06, relaxed\" is no single point, but has each structure converged again in HSE06. At each charge DFT relaxed starting structures about the site, and for a full shell that stayed there a learned potential proposed more. The lowest form at the site was taken, which needn't be the lowest in the cell. Where hops were searched, it then settled, step by step, into any lower minimum that it reaches with its electrons kept, either over less than 0.2 eV or, if that minimum is no hop away, by a way no higher than its lowest hop. Values are for the settled form unless they say otherwise. A vacancy lies at that O site of the perfect film which is left over when all O are matched to those by the least movement, so it can move while trapped electrons stay on some of the same metals. An ionised one often settles at another site, and its main level then includes that move. Annealing, which wasn't done, would let an ionised one find lower sites and the glass close up further about it, and so raise its levels. A hop moves an O or H by over 1.5 Å to another site, or changes what an H is bonded to. It keeps any trapped electrons at every minimum and saddle on its way, and in r²SCAN has a barrier back of at least 0.15 eV. Its barrier is r²SCAN's highest saddle over the start, with no zero-point energy or correction for images. Where it has several, those within 0.1 eV of that one were tested too, and some lower ones, as where its prefactor is large. Its rate adds the waiting time over any of them that lengthens the wait by a quarter or more in some method. An untested one may still be the slowest. A rate is along that one way, and counts no time in any minimum but the start. A hop's end may fall further. A single hop may be undone, so these aren't the activation energies of diffusion. Climbing-image nudged elastic bands (NEBs) ran towards the likeliest neighbouring minima. A saddle was sought at each hump, and any that converged was relaxed down both sides, until saddles, or NEBs with no hump, joined the two ends, or a few rounds had run. The lowest hops found are given, with each sort of end in turn. Rates are from harmonic transition-state theory with quantum modes and no thermal expansion, times Skodje and Truhlar's tunnelling factor for a parabolic barrier. A prefactor is one saddle's rate divided by exp(−barrier/kT), so it includes the zero-point energy, which the barrier leaves out. Every method's rate has r²SCAN's prefactor, in which any other mode within 15 cm⁻¹ of zero counts as 15. The modes are the whole cell's, at the lower cutoff. Structures and charges are r²SCAN's. In, Ga and Zn count as bonded to O within 2.65, 2.35 and 2.5 Å, and to H within 2.45, 2.2 and 2.25. A bond to O is broken or made if it passes that by 0.15 Å on both sides. Coordinates are in Å from the O, the vacant site, the H or the middle of two H.", "film's_making": "The film is modelled by 8 cubic, periodic and stoichiometric cells of 168 atoms, with no surface and no hydrogen of their own. A learned potential cooled each from a melt, at 3 K/ps from 1,900 to 700 K, at no pressure. r²SCAN relaxed the cells to zero pressure, though a cube keeps a shear stress of about 1 GPa, and aged them: it put a vacancy (neutral, and +2) or a proton at each O, or a hydride beside each metal atom, relaxed, undid that and relaxed again, and kept any form that was over 0.04 eV lower with no O–O or metal–metal bond. A wider search can still find lower ones. A sputtered or ALD film isn't made so, and its structure may differ.", "known_errors": "At 34 sites r²SCAN's search was repeated with twice the effort and another seed. Of their 50 lowest barriers, 37 stayed within 0.05 eV. The rest moved by a median of 24%, and three several-fold, mostly as the defect began in another form. At the full cutoff and with opposite finite differences, 12 hops' r²SCAN prefactors moved by 0.08 of a decade (root mean square; 20%), but the harmonic approximation itself wasn't tested. Converged again in cells eight times as large, in r²SCAN at the lower cutoff, 61 barriers moved by 0.10 eV (root mean square; 12% of their mean), and most where the defect rearranges the film widely. Nine more had saddles whose filled level lay over r²SCAN's conduction edge or within 0.3 eV of it, and at least four of those ionised. Even with their electrons kept at the defect, the nine fell by 25% on average (17% in HSE06 at those structures), and two by over 75%. At the same structures, 31 r²SCAN barriers differed in VASP by 0.05 eV (root mean square; 6%). Against the RPA at the same structures, 36 barriers of defects with H were on average 12% lower in r²SCAN, and 7 to 8% in HSE06 and DD-PBE0, while HISS's scattered by 12%. For 24 of bare vacancies, the root mean square difference was 5% in HSE06 and DD-PBE0, 10% in r²SCAN and 14% in HISS. ", "lab_check": "We found no measured barrier or rate that is known to be this defect's, so these values are unchecked. Models of films' anneals and transistors' drift that were built on like calculations have missed their tests against measurements.", "cell": {"atoms": "In24 Ga24 Zn24 O96", "side_Å": 12.88, "film's_density_g/cm³": 5.88}, "site": "cell 5, site 127 (In2Zn), an O that was chosen at random, apart from its cell's others", "charges": [{"charge": "+2", "start": {"vacant_O_site_in_the_perfect_film,_which_isn't_the_chosen_one": {"its_metals_(and_how_many_O_each_has)": "Ga at 1.89 Å (4 O), Zn at 1.95 Å (4 O), In at 2.07 Å (5 O)", "Bader_charge_e": -1.32, "electron's_potential_energy_over_the_mean_at_O_eV": 0.48}}, "search": "20 relaxations at neighbouring places, 39 NEBs and 41 saddles", "hops": [{"hop": "the vacancy moves", "saddles_on_the_way": 1, "at_the_highest": "a rearrangement on the way", "film's_change": {"furthest_move": "O by 2.55 Å", "move_over_0.5_Å": "2 O and 1 Zn", "bonds_broken": "3 In–O and 3 Zn–O", "bonds_made": "3 In–O, 1 Ga–O and 1 Zn–O"}, "saddle": {"its_unstable_mode_moves_most": "O", "moving_O's_metals": "Zn at 1.89 Å (4 O), In at 2.11 Å (5 O), Zn at 2.29 Å (5 O)", "atoms_within_3.5_Å_of_the_moving_O_xyz": "O 0.00 0.00 0.00; Zn 0.95 -0.13 -1.63; In -0.49 -0.53 1.98; Zn -1.96 1.00 -0.65; Ga 2.13 1.02 0.84; O -0.74 2.65 -0.67; Zn -0.49 2.44 1.42; O 2.09 1.78 -0.89; O -1.81 1.09 2.03; O 1.09 1.65 2.17; O -3.14 -0.42 0.11; Ga 0.61 2.54 -1.90; O 2.47 -1.13 -1.80; O -1.38 -2.50 1.62; O 0.38 1.08 -3.09; O 3.11 -0.56 0.96; O 0.91 -3.24 0.10", "imaginary_wavenumber_cm⁻¹": 156}, "end": {"metals_about_the_emptied_site": "InZn4"}, "end_over_the_start_eV": {"r²SCAN": 0.64, "HSE06": 0.76, "DD-PBE0": 0.8, "HISS": 1.0, "HSE06, relaxed": 0.75}, "barrier_eV": {"r²SCAN": 0.94, "HSE06": 1.1, "DD-PBE0": 1.15, "HISS": 1.4, "HSE06, relaxed": 1.09}, "barrier's_range_across_methods": {"eV": 0.47, "percent_of_their_mean": 41}, "zero-point_change_eV": -0.1, "rates": {"100 °C": {"prefactor_THz": 790.0, "log10_of_the_rate_per_second": {"r²SCAN": 2.3, "HSE06": 0.1, "DD-PBE0": -0.7, "HISS": -4.0, "HSE06, relaxed": 0.1}, "range_in_decades": 6.3}, "250 °C": {"prefactor_THz": 550.0, "log10_of_the_rate_per_second": {"r²SCAN": 5.7, "HSE06": 4.2, "DD-PBE0": 3.6, "HISS": 1.2, "HSE06, relaxed": 4.2}, "range_in_decades": 4.5}, "400 °C": {"prefactor_THz": 480.0, "log10_of_the_rate_per_second": {"r²SCAN": 7.7, "HSE06": 6.5, "DD-PBE0": 6.1, "HISS": 4.2, "HSE06, relaxed": 6.5}, "range_in_decades": 3.5}}}, {"hop": "the vacancy moves", "saddles_on_the_way": 3, "film's_change": {"furthest_move": "O by 2.45 Å", "move_over_0.5_Å": "7 O, 2 Zn and 1 Ga", "bonds_broken": "3 In–O, 1 Ga–O and 1 Zn–O", "bonds_made": "2 In–O, 2 Ga–O and 2 Zn–O"}, "saddle": {"its_unstable_mode_moves_most": "O", "moving_O's_metals": "Zn at 1.81 Å (4 O), Ga at 1.90 Å (5 O), In at 2.09 Å (5 O)", "atoms_within_3.5_Å_of_the_moving_O_xyz": "O 0.00 0.00 0.00; Zn -1.14 0.67 -1.23; Ga 0.87 1.45 0.88; In 1.22 -1.67 0.29; O 2.07 0.11 1.42; O -0.54 -2.71 0.53; O 0.92 2.59 -0.62; O -0.30 1.89 2.21; In -1.69 0.25 2.56; O -1.83 2.67 -0.34; O -2.86 -0.03 -1.59; O -0.15 -1.32 3.05", "imaginary_wavenumber_cm⁻¹": 78}, "end": {"metals_about_the_emptied_site": "In2Zn"}, "end_over_the_start_eV": {"r²SCAN": 0.81, "HSE06": 0.84, "DD-PBE0": 0.85, "HISS": 0.9, "HSE06, relaxed": 0.84}, "barrier_eV": {"r²SCAN": 1.01, "HSE06": 1.0, "DD-PBE0": 0.99, "HISS": 0.99, "HSE06, relaxed": 1.0}, "barrier's_range_across_methods": {"eV": 0.02, "percent_of_their_mean": 2}, "zero-point_change_eV": 0.01, "other_saddles_that_slow_it": [{"over_r²SCAN's_highest_eV": {"r²SCAN": -0.1, "HSE06": -0.04, "DD-PBE0": -0.03, "HISS": 0.05}, "imaginary_wavenumber_cm⁻¹": 81, "zero-point_change_eV": -0.03, "prefactor_THz": {"100 °C": 12.0, "250 °C": 11.0, "400 °C": 11.0}}], "rates": {"100 °C": {"prefactor_THz": 3.7, "log10_of_the_rate_per_second": {"r²SCAN": -1.1, "HSE06": -0.9, "DD-PBE0": -0.9, "HISS": -1.2, "HSE06, relaxed": -1.0}, "range_in_decades": 0.3}, "250 °C": {"prefactor_THz": 4.1, "log10_of_the_rate_per_second": {"r²SCAN": 2.9, "HSE06": 3.0, "DD-PBE0": 3.0, "HISS": 2.7, "HSE06, relaxed": 2.9}, "range_in_decades": 0.2}, "400 °C": {"prefactor_THz": 4.3, "log10_of_the_rate_per_second": {"r²SCAN": 5.1, "HSE06": 5.1, "DD-PBE0": 5.1, "HISS": 4.9, "HSE06, relaxed": 5.1}, "range_in_decades": 0.2}}, "notes": ["Its rates count the other saddle given too, while the barrier and the prefactor beside them are those of r²SCAN's highest alone. A height over it is from single points at both saddles, as the search left them, with spin tested only at a narrow gap. Relaxed HSE06 takes HSE06's."]}, {"hop": "the vacancy moves", "saddles_on_the_way": 2, "film's_change": {"furthest_move": "O by 2.75 Å", "move_over_0.5_Å": "7 O, 1 Zn and 1 In", "bonds_broken": "4 In–O, 1 Ga–O and 5 Zn–O", "bonds_made": "5 In–O, 2 Ga–O and 4 Zn–O"}, "saddle": {"its_unstable_mode_moves_most": "O", "moving_O's_metals": "Ga at 1.79 Å (4 O), In at 2.13 Å (6 O), Zn at 2.29 Å (4 O)", "atoms_within_3.5_Å_of_the_moving_O_xyz": "O 0.00 0.00 0.00; Ga 1.63 -0.03 -0.75; In -1.06 -1.03 1.54; Zn -0.97 1.75 1.13; O -2.43 0.49 0.86; Zn -2.48 0.51 -1.21; Zn 0.01 -0.85 -2.75; O 1.69 1.45 -1.85; O -1.26 2.05 -1.66; O -0.52 0.73 2.78; O 2.78 -1.14 0.13; O 1.73 -1.38 -2.32; O 0.63 -2.56 1.94; Ga 0.16 2.07 -2.80", "imaginary_wavenumber_cm⁻¹": 76}, "end": {"metals_about_the_emptied_site": "In2GaZn"}, "end_over_the_start_eV": {"r²SCAN": -0.98, "HSE06": -1.0, "DD-PBE0": -1.0, "HISS": -1.02, "HSE06, relaxed": -0.99}, "barrier_eV": {"r²SCAN": 1.01, "HSE06": 1.14, "DD-PBE0": 1.17, "HISS": 1.27, "HSE06, relaxed": 1.15}, "barrier's_range_across_methods": {"eV": 0.26, "percent_of_their_mean": 22}, "zero-point_change_eV": -0.04, "rates": {"100 °C": {"prefactor_THz": 41.0, "log10_of_the_rate_per_second": {"r²SCAN": -0.1, "HSE06": -1.8, "DD-PBE0": -2.1, "HISS": -3.5, "HSE06, relaxed": -2.0}, "range_in_decades": 3.4}, "250 °C": {"prefactor_THz": 36.0, "log10_of_the_rate_per_second": {"r²SCAN": 3.8, "HSE06": 2.5, "DD-PBE0": 2.3, "HISS": 1.3, "HSE06, relaxed": 2.5}, "range_in_decades": 2.5}, "400 °C": {"prefactor_THz": 35.0, "log10_of_the_rate_per_second": {"r²SCAN": 6.0, "HSE06": 5.0, "DD-PBE0": 4.8, "HISS": 4.1, "HSE06, relaxed": 4.9}, "range_in_decades": 1.9}}}]}, {"charge": "0", "start": {"vacant_O_site_in_the_perfect_film": {"its_metals_(and_how_many_O_each_has)": "Zn at 1.87 Å (4 O), In at 2.04 Å (6 O), In at 2.04 Å (5 O)", "Bader_charge_e": -1.24, "electron's_potential_energy_over_the_mean_at_O_eV": 0.43}, "trapped_electrons": {"of_the_highest_filled_level": "Zn with 3 O has 15% (and gains 0.36 e), In with 4 O has 13% (and gains 0.47 e), In with 5 O has 11% (and gains 0.35 e)", "closest_of_those_metals": "Zn–In at 2.81 Å, against 3.20 in the perfect film"}}, "search": "13 relaxations at neighbouring places, 10 NEBs and 11 saddles", "ionising": "It can give electrons to the conduction band. In r²SCAN the lowest such way found has its top 1.17 eV over the start. That is only an upper bound, and has no rate, since the band lies well over its true edge at this k-point. That way is lower than any hop that was found at this charge, so in r²SCAN it would probably ionise first.", "hops": [{"hop": "the vacancy moves", "saddles_on_the_way": 1, "film's_change": {"furthest_move": "O by 2.90 Å", "move_over_0.5_Å": "1 O", "bonds_broken": "1 Ga–O and 2 Zn–O", "bonds_made": "1 In–O and 1 Zn–O"}, "saddle": {"its_unstable_mode_moves_most": "O", "moving_O's_metals": "In at 2.04 Å (5 O), Zn at 2.10 Å (4 O), Zn at 2.10 Å (4 O), Ga at 2.29 Å (4 O)", "atoms_within_3.5_Å_of_the_moving_O_xyz": "O 0.00 0.00 0.00; In 0.97 -1.78 0.21; Zn -1.26 0.93 -1.40; Zn -1.40 0.09 1.56; Ga 1.35 0.90 -1.62; O -2.07 1.62 0.38; O -1.43 -2.68 -0.23; O 2.61 1.54 -0.42; O 2.98 -1.26 0.59; O -0.18 2.11 2.57; O -2.91 -0.21 -1.63; O 1.11 -2.95 -1.49", "imaginary_wavenumber_cm⁻¹": 250}, "end": {"trapped_electrons": {"of_the_highest_filled_level": "Ga with 3 O has 20% (and gains 0.79 e), Zn with 3 O has 17% (and gains 0.40 e)", "closest_of_those_metals": "Ga–Zn at 2.47 Å, against 3.14 in the perfect film"}, "metals_about_the_emptied_site": "InGaZn"}, "end_over_the_start_eV": {"r²SCAN": 0.09, "HSE06": 0.13, "DD-PBE0": 0.12, "HISS": 0.03, "HSE06, relaxed": 0.12}, "barrier_eV": {"r²SCAN": 2.0, "HSE06": 2.31, "DD-PBE0": 2.45, "HISS": 2.79}, "barrier's_range_across_methods": {"eV": 0.79, "percent_of_their_mean": 33}, "zero-point_change_eV": -0.07, "rates": {"100 °C": {"prefactor_THz": 160.0, "log10_of_the_rate_per_second": {"HSE06": -17.0, "DD-PBE0": -18.9, "HISS": -23.5}, "range_in_decades": 6.5}, "250 °C": {"prefactor_THz": 120.0, "log10_of_the_rate_per_second": {"HSE06": -8.2, "DD-PBE0": -9.5, "HISS": -12.8}, "range_in_decades": 4.6}, "400 °C": {"prefactor_THz": 110.0, "log10_of_the_rate_per_second": {"HSE06": -3.3, "DD-PBE0": -4.3, "HISS": -6.9}, "range_in_decades": 3.6}}, "notes": ["At the saddle, in r²SCAN, the highest filled level lies over the conduction edge or within 0.3 eV of it, so in a larger cell the band may take its electrons.", "At the saddle, in HISS, two electrons are unpaired, though the structure was found without spin.", "At the saddle, a run in relaxed HSE06 failed."]}]}], "note_on_the_runs": "A run of rough relaxations has up to four, with the time of all and the steps of the longest.", "run_times": ["rough r²SCAN relaxations of a search, in our DFT code, 11 runs (167 atoms): 74 to 443 s each on 8 vCPUs (AMD EPYC).", "rough r²SCAN bands, with their saddles and descents, in our DFT code, 49 runs (167 atoms): 145 to 1,329 s each on 8 vCPUs (AMD EPYC).", "r²SCAN saddle search and single point, in our DFT code, 5 runs (167 atoms): 266 to 746 s each on 8 vCPUs (AMD EPYC, Intel Xeon).", "single points in HSE06, DD-PBE0, HISS, with the search for lower states, in our DFT code, 8 runs (167 atoms): 37 to 151 s each on one H200.", "HSE06 saddle search and single point, in our DFT code, 3 runs (167 atoms): 27 to 33 s each on one H200.", "r²SCAN relaxation and single point, in our DFT code, 4 runs (167 atoms): 203 to 248 s each on 8 vCPUs (AMD EPYC).", "HSE06 relaxation and single point, in our DFT code, 4 runs (167 atoms): 20 to 30 s each on one H200.", "the whole cell's rough r²SCAN force constants, by finite differences, in our DFT code, 6 runs (167 atoms): 145 to 205 s each on one H200.", "the whole cell's rough r²SCAN force constants, by finite differences, in our DFT code (167 atoms): 174 s on one H100.", "single points in r²SCAN, HSE06, DD-PBE0, HISS, with the search for lower states, in our DFT code, 2 runs (167 atoms): 47 to 50 s each on one H100."]}